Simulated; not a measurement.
{"formula": "Y5Pd4Si6", "space_group": "Immm", "property": "orbital make-up of the electronic states", "method": {"name": "r²SCAN, with Löwdin's projections of the states", "program": "our DFT code", "known_error": "In our tests on 61 crystals, our DFT code and VASP agreed within 0.05 eV on a centre and 1 point on a share nine times in ten, but another choice of orbitals often changes a share by 10 to 60% of itself, and typically moves a centre by 0.1 eV, or by 0.3 for an early metal's d and 0.7 for a metal's p."}, "notes": ["Our DFT code projects the states on free atoms' orbitals, made orthogonal by Löwdin's method, and our own script averages over energy, so counts and shares are approximate.", "A shell's centre is the mean energy of the middle 80% of its filled states, over all its element's atoms, and its marks are the means around their 10% and 90% points. Its count includes its share of the bonds, so a formally empty shell has one too.", "Energies are from the Fermi level, and states are counted down to −12 eV, or −17 for Y 4d and Si 3p. A shell may have gaps between its marks, so its centre is a mean and needn't be a level. Weight in a distant band can pull a mark far out, and the centre too.", "Densities of states are of both spins, and are converged to about 5%, except beside narrow peaks and in dips. Those at the Fermi level are averaged over about 0.1 eV, so beside a steep edge they take in its tail.", "The rest of the states lies in shells that aren't named, such as most elements' outer s, or in no orbital, as between the atoms. Most metals' empty p shells aren't projected on, so their neighbours' counts and shares take in part of that weight.", "The d shell of Y is wide enough to take in part of the neighbours' states, so its weight in the filled states and at the Fermi level can be too high."], "structure": {"cell": {"a": 4.176, "b": 9.643, "c": 14.01}, "sites": [["Y", "2a", 0, 0, 0], ["Y", "4h", 0, 0.1783, 0.5], ["Y", "4i", 0, 0, 0.276], ["Pd", "8l", 0, 0.2652, 0.1673], ["Si", "4j", 0.5, 0, 0.4143], ["Si", "8l", 0, 0.3747, 0.3463]], "relaxed_in": "r²SCAN", "starting_structure": "a guess, made by putting other elements into another crystal's structure, and relaxing or resizing it with learned potentials"}, "values": {"filled_shells": {"Y 4d": {"electrons_per_atom": 2.1, "centre_eV": -2.61, "lower_mark_eV": -7.3, "upper_mark_eV": -0.5}, "Pd 4d": {"electrons_per_atom": 9.2, "centre_eV": -3.74, "lower_mark_eV": -5.1, "upper_mark_eV": -2.1}, "Si 3p": {"electrons_per_atom": 3.0, "centre_eV": -3.1, "lower_mark_eV": -5.9, "upper_mark_eV": -0.9}}, "states_at_the_fermi_level_per_eV_per_atom": 0.25, "mean_states_per_eV_per_atom_in_ranges_from_the_fermi_level": {"−1.5 to 0 eV": 0.49, "−0.3 to 0 eV": 0.23, "0 to 0.3 eV": 0.26, "0 to 1.5 eV": 0.36}, "shares_at_the_fermi_level_percent": {"Y 4d": 54, "Si 3p": 25, "Pd 4d": 12, "the rest": 9}, "states_at_the_fermi_level_per_eV_per_atom_of_its_element": {"Y 4d": 0.4, "Pd 4d": 0.11, "Si 3p": 0.16}}, "ground_state": {"method": "r²SCAN", "program": "our DFT code", "energy_above_hull_meV_per_atom": 0, "magnetic_order": "none"}, "notes_on_the_results": {"notes": ["Within 1.5 eV of the Fermi level the density of states, per eV and atom and averaged over about 0.1 eV, is highest (0.77) at the lower end of that range. Within 1.5 eV of the Fermi level it is lowest (0.20) at −0.15 eV."]}, "run_times": {"this_property": ["Our DFT code, r²SCAN single point with density of states (15 atoms, 9×9×9 k-mesh, 17×17×17 k-mesh for the density of states): 2.3 min on 16 vCPUs (AMD EPYC)."]}}